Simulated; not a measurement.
{"property": "ideal biaxial strength", "host": "RuSi", "host_structure": "B2", "load": "biaxial tension in (1 0 0)", "series": ["Ideal strengths of B2 RuSi", "The ideal strength of B2 crystals in biaxial tension in (1 0 0)"], "definition": "The crystal is stretched equally along x and y, in (1 0 0), as in a strained film. It is free along the normal, and its atoms relax. The stress is the mean of xx and yy. The x axis is along [0 1 0]. The ideal strength is the first peak of the true stress against the engineering strain, along a path that keeps the cell's periodicity and the symmetry that the load leaves. It is an upper bound for a crystal with no defects, and real ones usually fail far below it.", "method": "r²SCAN, PBEsol and RPBE each relaxed the crystal and followed its own path, in VASP 6.6.1 (a patched build), in a cell of 2 atoms with 6,750 k-points and Methfessel–Paxton smearing of 0.2 eV. All values are from plane waves to 600 eV and the PAW datasets Ru_sv_GW and Si. Stresses were corrected for the basis's Pulay stress. An optimiser of ours relaxed whatever the load's symmetry leaves free, until what was left should change the stress by about 1% or 0.02 GPa, though a point, even the peak, can be some 6% high where the crystal is about to give way. The highest point was then nudged, within that symmetry, and relaxed again more tightly. A fall of under 2% or 0.12 GPa isn't counted as a peak. The peak is the highest calculated point, so its strain can be off by half a step, and its stress can be about 2% low. The runs had no spin, and at the highest stress a start from parallel moments found no lower state. r²SCAN's path was tested near its highest stress, and further back if it was unstable there. The test took the phonons by finite displacements (Phonopy), at the 16 wavevectors of a supercell of 32 atoms with 216 k-points, and long waves in every direction from the elastic constants under that stress. It misses instabilities at other wavevectors, and any that has healed by that strain. Wavevectors are in the conventional cell's reciprocal vectors. A long wave's stiffness isn't given where a phonon at Γ is imaginary. There is no spin–orbit coupling, zero-point motion or temperature.", "known_errors": "Values of this sort haven't been checked against measurements. In a sample of cases, a finer k-mesh with less smearing moved most peaks by under 1%, but several metals' by up to 7%. Where a curve pauses, the mesh can also decide whether that pause counts as the first peak, and so change the value severalfold. Single points in a second code, our DFT code, on the same structures gave most peak stresses within 2%, and all over 1 GPa within 6%. A metal's first slope is less certain than its peak. ", "peak_stress_GPa": {"r2SCAN": 43.1, "PBEsol": 41.6, "RPBE": 36.9}, "agreement": "The methods span 6.2 GPa, or 15% of their mean size.", "strain_at_the_peak_percent": {"r2SCAN": 14.0, "PBEsol": 14.0, "RPBE": 14.0}, "how_the_path_ends": {"r2SCAN, PBEsol and RPBE": "The stress passes through a smooth peak."}, "earlier_instability": "In r²SCAN the path becomes unstable at about 6.8% strain and 31.1 GPa, which is 72% of its highest stress, by a soft phonon at q = (0.5, 0, 0). Beyond that the crystal would leave this path. It may fail there, or turn into a less symmetric form that carries more, which wasn't followed.", "peak_stress_over_modulus_under_this_load_r2SCAN": 0.071, "unstrained_crystal": {"space_group": "Pm-3m (221)", "conventional_cell_to_which_the_indices_refer": {"r2SCAN": {"a_ang": 2.913}, "PBEsol": {"a_ang": 2.911}, "RPBE": {"a_ang": 2.948}}, "modulus_under_this_load_from_the_elastic_constants_r2SCAN_GPa": 610, "the_same_from_a_parabola_through_the_path's_first_three_points_r2SCAN_GPa": 608, "structure_r2SCAN": {"cell_ang": [[0.0, 0.0, 2.913], [2.913, 0.0, 0.0], [0.0, 2.913, 0.0]], "atoms_ang": ["Ru 0.000 0.000 0.000", "Si 1.457 1.457 1.457"]}}, "path_r2SCAN": {"columns": ["strain_percent", "stress_GPa", "energy_meV_per_atom", "volume_change_percent", "strain_along_z_percent", "the_Ru–Ru_bond_that_stretches_most_ang"], "rows": ["0.0 | 0.0 | 0.0 | 0.0 | 0.0 | 2.913", "0.8 | 4.72 | 2.9 | 1.2 | -0.4 | 2.936", "2.0 | 11.3 | 17.8 | 3.0 | -1.0 | 2.971", "4.0 | 20.8 | 68.3 | 6.2 | -1.8 | 3.03", "6.0 | 28.6 | 146.7 | 9.5 | -2.5 | 3.088", "8.0 | 34.6 | 248.2 | 12.9 | -3.2 | 3.146", "10.0 | 39.1 | 367.8 | 16.3 | -3.9 | 3.204", "12.0 | 42.1 | 501.2 | 19.7 | -4.6 | 3.263", "14.0 | 43.1 | 642.6 | 22.5 | -5.7 | 3.321", "16.0 | 41.5 | 783.4 | 24.4 | -7.5 | 3.379"]}, "tests_of_stability_r2SCAN": {"columns": ["strain_percent", "lowest_phonon", "stiffness_of_the_softest_long_wave_GPa"], "rows": ["4.0 | 2.34 THz at q = (0.5, 0, 0) | 40.0", "6.0 | 1.32 THz at q = (0.5, 0, 0) | 25.6", "8.0 | 1.55i THz at q = (0.5, 0, 0) | 10.6", "12.0 | 3.40i THz at q = (0.5, 0, 0.5) | –"]}, "path_PBEsol_strain_percent_and_stress_GPa": "0.0 -0.03; 0.8 4.62; 2.0 11.1; 4.0 20.5; 6.0 28.2; 8.0 34.2; 10.0 38.7; 12.0 41.2; 14.0 41.6; 16.0 40.1", "path_RPBE_strain_percent_and_stress_GPa": "0.0 0.01; 0.8 4.18; 2.0 9.97; 4.0 18.3; 6.0 25.1; 8.0 30.4; 10.0 34.3; 12.0 36.5; 14.0 36.9; 16.0 35.7", "at_the_highest_stress_r2SCAN": {"space_group": "P4/mmm (123)", "stresses_xx_yy_zz_yz_xz_xy_GPa_tension_positive": [43.1, 43.1, 0.0, 0.0, 0.0, 0.0], "bonds_in_the_cell_with_their_lengths_unstrained_and_here_ang": ["2 Ru–Ru: 2.91 to 3.32", "2 Si–Si: 2.91 to 3.32", "8 Ru–Si: 2.52 to 2.72", "1 Ru–Ru: 2.91 to 2.75", "1 Si–Si: 2.91 to 2.75"], "structure": {"cell_ang": [[0.0, 0.0, 2.746], [3.321, 0.0, 0.0], [0.0, 3.321, 0.0]], "atoms_ang": ["Ru 0.000 0.000 0.000", "Si 1.661 1.661 1.373"]}}, "run_times": ["r²SCAN relaxation of the crystal, in VASP (2 atoms): 210 s on 16 vCPUs (AMD EPYC).", "r²SCAN relaxations along the path, in VASP (2 atoms): 729 s on 16 vCPUs (AMD EPYC).", "r²SCAN single point at the peak, and a trial of moments, in VASP (2 atoms): 113 s on 16 vCPUs (Intel Xeon).", "r²SCAN phonons and stiffness of the unstrained crystal, in VASP (32 atoms): 1,200 s on 32 vCPUs (AMD EPYC).", "r²SCAN phonons and stiffness of the strained crystal, in VASP, 4 runs (32 atoms): 1,295 to 4,098 s each on 32 vCPUs (AMD EPYC, Intel Xeon).", "PBEsol relaxation of the crystal, in VASP (2 atoms): 18 s on 16 vCPUs (AMD EPYC).", "PBEsol relaxations along the path, in VASP (2 atoms): 207 s on 16 vCPUs (AMD EPYC).", "RPBE relaxation of the crystal, in VASP (2 atoms): 32 s on 16 vCPUs (AMD EPYC).", "RPBE relaxations along the path, in VASP (2 atoms): 200 s on 16 vCPUs (AMD EPYC)."]}